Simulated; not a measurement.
{"formula": "PtV4S8", "space_group": "P6_3/mmc", "property": "magnetocrystalline anisotropy and orbital moments", "method": {"name": "r²SCAN with spin–orbit coupling, in the projected form, by second variation, summed by tetrahedra", "program": "dft", "known_error": "On 20 ferromagnetic metals in our tests, given their measured structures and orders, it had the measured easy direction for 16 and the anisotropy constant within a factor of two for 10, but another order can reverse its sign. r²SCAN has no unique form for spins that can tilt. On 60 random magnets with small cells, in the DFT code but with smearing, older PAW data and coarser k-meshes, the spin–orbit part in its multicollinear form, which we trust less, differed from the projected form's by a median of 21%, and had the other sign for 6. In the projected form, second variation came within 10% of self-consistent runs for 56 of the 58 of those that had both."}, "notes": ["With so heavy an element, second variation can be a third off a self-consistent result.", "The anisotropy is for 0 K, and includes the dipolar energy. We haven't tested the orbital moments against measurements.", "The remaining notes are on the crystal's structure and ground state.", "Without a U, r²SCAN can turn an insulating sulfide or selenide with moments into a metal, as r²SCAN did GaV₄S₈ in our tests, though most such metals had no gap in HSE06 either.", "r²SCAN can give a metal moments that are too large, or that the real one lacks, and can choose the wrong order."], "structure": {"cell": {"a": 6.422, "c": 11.978}, "sites": [["Pt", "2a", 0, 0, 0], ["V", "2b", 0, 0, 0.25], ["V", "6h", 0.4894, 0.9788, 0.25], ["S", "4f", "1/3", "2/3", 0.1222], ["S", "12k", 0.168, 0.336, 0.6308]], "relaxed_in": "r²SCAN", "starting_structure": "a guess, made by putting other elements into a known structure and scaling its cell"}, "values": {"anisotropy_constant_MJ_per_m3": -0.25, "anisotropy_energy_meV_per_magnetic_atom": -0.34, "easy_plane_at_right_angles_to": "c", "direction_is_clear_of_the_k_point_error": true, "orbital_moments_μB": {"spins along c": {"V1": -0.006, "V2": -0.004}, "spins along a": {"V1": -0.01, "V2": -0.002}}}, "ground_state": {"method": "r²SCAN", "program": "dft", "energy_above_hull_meV_per_atom": 104, "magnetic_order": "antiferromagnetic"}, "notes_on_the_results": {"notes": ["In the calculated order, spins are opposed in all of the V1–V1 pairs at 5.99 Å and in none at 6.42 Å. An element's sites are numbered as they come in the structure. The real crystal's pattern can be another.", "Spin–orbit coupling is added to the collinear state by second variation. In r²SCAN the spin moments within atomic spheres are V1 ±0.73, V2 ±0.16 μB.", "The spins lie in the plane at right angles to c. Along c they cost 0.337 meV per magnetic atom more, so K = −0.252 MJ/m³, to within about 0.092 from the k-points and how they are summed.", "In meV per magnetic atom, the energy along a less that along c is made of −0.274 from spin–orbit coupling in second variation with smearing, −0.064 from removing the smearing and +0.001 from the dipolar fields between the atoms (without a sample's shape). Half the change in each element's spin–orbit energy is Pt −0.210, V −0.011, S +0.009. That splits what two elements cause together equally between them, and would add up to the first part if second order were exact.", "Orbital moments are means over a site's atoms, projected on orthogonalised (Löwdin) atomic orbitals, in second variation, and positive where parallel to the atom's spin.", "The dipolar part is summed over the spin density of the run without spin–orbit coupling. It leaves out each atom's field on itself, taking an atom to be all the points that lie nearest to it.", "In its projected form, r²SCAN sees the spin density only along the direction that is being tested, so a tilt of the spins away from that direction has no exchange field.", "The finest k-mesh has 1,152 points. The directions' energies are summed on it by tetrahedra, which have no smearing but converge more slowly with the k-mesh. The density, the spin and orbital moments and the elements' shares have a Gaussian smearing of 0.1 eV. The PAW data and the cutoff, of 627 eV, are the defaults of the DFT code.", "The remaining notes are on the crystal's structure and ground state.", "Another structure of this formula, one built by analogy in space group P-1, lies 49 meV per atom below the crystal."]}, "run_times": {"this_property": ["r²SCAN single point (26 atoms, 144 k-points, spin-polarised): 50 s on 8 vCPUs (Intel Xeon).", "NumPy and SciPy, dipolar sum over the spin density: 16 s on 8 vCPUs (Intel Xeon).", "r²SCAN single point with force-theorem magnetic anisotropy, continued from the converged state (26 atoms, 144 k-points, 1,152-point k-mesh for the non-self-consistent bands, spin-polarised): 6.2 min on 8 vCPUs (Intel Xeon).", "Together these used 59 vCPU-minutes."]}}